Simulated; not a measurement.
{"property": "nucleation of a metal on a surface: a small cluster, flat against heaped", "metal": "Cu", "atoms": 5, "substrate": "monolayer 1T-SnS₂", "series": ["Cu clusters on monolayer 1T-SnS₂, by the number of atoms", "Clusters of 5 atoms on monolayer 1T-SnS₂, by the metal", "Clusters of 5 Cu atoms, by the substrate"], "slab": "It's one free-standing layer. Its cell has 48 atoms.", "method": "Plane-wave PAW DFT, with a dipole correction, a 2×2 k-mesh and 0.03 eV of Gaussian smearing, from which the energies are extrapolated to none. r²SCAN+rVV10 (cutoff 450 eV) chose the structures. PBEsol (420 eV) and rev-vdW-DF2 (420 eV) relaxed those again wherever they give a value, with no wider search. Each of these has its own lattice constant. In the DFT code each final energy had a search for lower electronic states with collinear spins, which doesn't try every magnetic order. There is no spin–orbit, zero-point or thermal term, and no vibrations were calculated. The free atom is in each method's lowest state, which needn't be the real atom's.", "search": "The learned potentials PET-MAD-S v1.6.0 and PET-OMat-S v1.0.0 (with D3) and a third one relaxed 470 random, grown and altered starts, and any that split or came within 4.3 Å of its periodic image was dropped. r²SCAN+rVV10 at 450 eV on a 1×1 k-mesh shifted off Γ began to relax 23 of their low structures, and went on with 9, of which 3 had the full settings. A potential also chose some of the relaxations' steps, but every structure here ends on DFT's own forces (at most 0.06 eV/Å, or 0.08 in the other relaxed methods).", "definitions": "A cluster is heaped if an atom sits on top of others, or stands over 1.2 Å above one and clearly further from the slab, so an upright one counts. Any other is called flat, and can be tilted, puckered or even three-dimensional. Either may be a saddle. One under which a bond of the slab has parted counts apart, as reacted. Reactions, alloying and defects weren't searched for. But for their difference, the energies are of the lower of flat and heaped, and a positive binding is a gain.", "known_errors": "This method missed our own marks against measurements. In r²SCAN+rVV10, dimers' binding on metals had a median error of 47% (0.09 eV; always guessing the measured median gives 34%), too strong in 6 of 14, with the right sign in 10 of 11 changes over 0.1 eV. Lone atoms' binding, nearly all on metals, had a median error of 26% (0.53 eV; always guessing the measured median gives 15%), too strong in 21 of 26, with the right sign in 48 of 62 changes over 0.1 eV. Whether the flat cluster of six is the lower gave the observed wetting in 50 of 59 pairs, and wrongly said 'wets' in 9 and 'does not wet' in 0, while guessing that metals alone are wetted gets 50. No nitride, silica or passivated face was among these. A search of twice the effort from another seed, on 25 random pairs of this sort, ended over 0.1 eV lower for 8 of 129 structures and as much higher for 1 (by at most 1.2 eV, or 11% of that one's binding against free atoms). It found 6 forms that the first hadn't, and missed 3. With a denser mesh (and a metal one layer thicker) or a wider sheet, the binding per atom of 12 clusters of four against free atoms moved by at most 0.09 eV (2%). Heaped less flat moved by at most 0.11 eV (10% of its mean size), but for one case whose new search missed the lowest heap, by 2.0 eV.", "doubts": ["Some of these results are doubtful; see the notes after them."], "note": "Its flat form's atoms differ in height by 1.7 Å, so that form isn't a level layer.", "energies_eV": {"heaped less flat, for the whole cluster (positive if flat is lower)": {"r²SCAN+rVV10": -0.34, "PBEsol": -0.42, "rev-vdW-DF2": -0.38}, "binding per atom, against lone adatoms": {"r²SCAN+rVV10": -0.25, "PBEsol": -0.3, "rev-vdW-DF2": -0.25}, "binding of the last atom, against a lone adatom": {"r²SCAN+rVV10": 0.14, "PBEsol": 0.21, "rev-vdW-DF2": 0.19}, "energy per atom over the bulk metal": {"r²SCAN+rVV10": 1.21, "PBEsol": 1.02, "rev-vdW-DF2": 0.92}, "binding per atom, against free atoms": {"r²SCAN+rVV10": 2.92, "PBEsol": 3.05, "rev-vdW-DF2": 2.68}}, "agreement_on_the_sign": {"heaped less flat, for the whole cluster (positive if flat is lower)": "all 3 methods agree", "binding per atom, against lone adatoms": "all 3 methods agree"}, "changes_of_form": ["Of the flat structures that r²SCAN+rVV10 followed, 3 reacted with the surface. So the one that is given may be barely stable, or a saddle."], "reacted_over_the_lowest_intact_in_r²SCAN+rVV10_eV": -3.02, "structures_in_r²SCAN+rVV10": {"surface_cell_ang": [[14.62, 0.0], [7.31, 12.66]], "flat": {"shape": "three-dimensional", "raised_atoms": 0, "distances_between_neighbours_ang": [2.3, 2.31, 2.34, 2.41, 2.5, 2.56, 2.58], "each_atom's_nearest_in_the_slab_ang": ["S 2.15", "S 2.16", "S 2.19", "S 2.25, S 2.27, S 2.39", "S 2.19, S 2.22"], "heights_over_the_clean_slab's_highest_atom_but_H_ang": [1.83, 1.99, 2.24, 0.66, 0.5], "largest_move_of_a_slab_atom_but_H_ang": 0.59, "bader_charge_e": 1.37, "atoms'_Hirshfeld_moments_muB": [0.0, 0.0, 0.0, 0.0, 0.0], "moment_of_the_cell_muB": 0.0, "work_function_eV": 4.71, "binding_within_the_cluster_lifted_off_and_frozen_eV": 8.86, "binding_of_that_frozen_cluster_to_the_slab_eV": 5.42, "distance_to_its_periodic_image_ang": 10.2, "atoms_from_its_middle_ang": ["Cu 0.17 -0.83 0.39", "Cu -2.15 -1.02 0.54", "Cu -1.11 1.03 0.80", "Cu 2.35 -0.48 -0.79", "Cu 0.75 1.31 -0.94"], "nearest_slab_atoms_ang": ["S 0.87 -2.13 -1.18", "S -2.92 -1.64 -1.38", "S -1.35 1.89 -1.20", "S 2.93 1.71 -1.04", "S 4.37 -1.60 -1.43", "Sn 0.79 0.45 -3.35", "Sn 4.48 0.52 -2.91", "Sn 2.67 -2.76 -3.02"]}, "heaped": {"shape": "three-dimensional", "raised_atoms": 1, "distances_between_neighbours_ang": [2.32, 2.42, 2.42, 2.44, 2.49, 2.56, 3.21], "each_atom's_nearest_in_the_slab_ang": ["S 2.24, S 2.29", "S 2.34, S 2.37, S 2.47", "S 3.43", "S 2.34, S 2.38, S 2.54", "S 2.23, S 2.24, S 2.27, Sn 2.50"], "heights_over_the_clean_slab's_highest_atom_but_H_ang": [1.41, 1.21, 3.01, 1.21, 0.16], "largest_move_of_a_slab_atom_but_H_ang": 0.87, "bader_charge_e": 1.58, "atoms'_Hirshfeld_moments_muB": [0.0, 0.0, 0.0, 0.0, 0.0], "moment_of_the_cell_muB": 0.0, "work_function_eV": 4.65, "binding_within_the_cluster_lifted_off_and_frozen_eV": 7.67, "binding_of_that_frozen_cluster_to_the_slab_eV": 6.95, "distance_to_its_periodic_image_ang": 9.5, "atoms_from_its_middle_ang": ["Cu 0.70 -1.26 0.01", "Cu -1.70 -1.71 -0.19", "Cu -0.75 -0.41 1.61", "Cu -0.12 1.08 -0.19", "Cu 1.87 2.29 -1.24"], "nearest_slab_atoms_ang": ["S 3.83 3.37 -1.21", "S 1.84 0.03 -1.41", "S -0.17 3.23 -1.22", "S 0.06 -2.92 -1.43", "S -3.42 -2.84 -1.29", "S -1.75 0.18 -1.62", "Sn 1.88 2.27 -3.74", "Sn 0.06 -0.89 -3.23"]}, "reacted": {"shape": "three-dimensional", "distances_between_neighbours_ang": [2.42, 2.42, 2.48, 2.48, 2.51, 2.61, 2.63], "each_atom's_nearest_in_the_slab_ang": ["S 2.17, S 2.21", "S 2.17, S 2.20", "S 2.22, S 2.23, S 2.51", "S 2.32, Sn 2.57, Sn 2.57, Sn 2.57", "S 2.23, S 2.23, S 2.50"], "heights_over_the_clean_slab's_highest_atom_but_H_ang": [1.07, 1.07, 0.37, -0.56, 0.38], "slab_bonds_parted": {"S–Sn": 3}, "largest_move_of_a_slab_atom_but_H_ang": 1.78, "bader_charge_e": 1.71, "atoms'_Hirshfeld_moments_muB": [0.0, 0.0, 0.0, 0.1, 0.0], "moment_of_the_cell_muB": 1.0, "highest_filled_and_lowest_empty_level_on_the_mesh_from_the_vacuum_eV": [-5.48, -5.33], "distance_to_its_periodic_image_ang": 10.7, "atoms_from_its_middle_ang": ["Cu -1.27 1.24 0.60", "Cu 1.25 1.25 0.61", "Cu 1.98 -1.18 -0.09", "Cu 0.01 -0.14 -1.03", "Cu -1.96 -1.18 -0.09"], "nearest_slab_atoms_ang": ["S 1.85 2.98 -0.57", "S -1.83 2.97 -0.58", "S 0.00 -0.44 1.27", "S 3.81 0.07 -0.34", "S -1.83 -3.39 -0.29", "S 1.83 -3.39 -0.29", "S -3.79 0.07 -0.34", "Sn 1.73 -1.00 -2.72", "Sn -1.72 -1.00 -2.72", "Sn 0.01 1.98 -2.49"]}}, "lone_adatom": {"binding_against_the_free_atom_eV": {"r²SCAN+rVV10": 3.17, "PBEsol": 3.36, "rev-vdW-DF2": 2.93}, "in_r²SCAN+rVV10": {"each_atom's_nearest_in_the_slab_ang": ["S 2.22, S 2.22, S 2.23, Sn 2.48"], "heights_over_the_clean_slab's_highest_atom_but_H_ang": [0.1], "largest_move_of_a_slab_atom_but_H_ang": 0.91, "bader_charge_e": 0.46, "atoms'_Hirshfeld_moments_muB": [0.2], "moment_of_the_cell_muB": 1.0, "highest_filled_and_lowest_empty_level_on_the_mesh_from_the_vacuum_eV": [-5.49, -5.35]}}, "free_atom's_unpaired_electrons": {"r²SCAN+rVV10": 1.0, "PBEsol": 1.0, "rev-vdW-DF2": 1.0, "HSE06+D3(BJ)": 1.0}, "bulk_metal_cohesive_energy_eV": {"r²SCAN+rVV10": 4.14, "PBEsol": 4.08, "rev-vdW-DF2": 3.6}, "clean_slab_in_r²SCAN+rVV10": {"band_edges_from_the_vacuum_on_a_3x3_mesh_through_Gamma_eV": [-7.12, -5.16]}, "other_runs": "Those of the lone adatom, the clean slab and the other references are in this pair's record of two atoms, and each smaller cluster's in its own.", "notes_on_the_results": {"doubts": ["With 3 Cu, a flat structure that was about 1.3 eV lower on the rough settings didn't keep that form as it was relaxed further. So the flat one that is left lies high, and the energies that would rest on it are left out.", "With 3, 4 and 5 Cu a reacted structure lies lower in r²SCAN+rVV10, so the intact ones that the energies use are only metastable."]}, "run_times": ["relaxations with a learned potential, and not DFT, 5 runs (53 atoms): 1 to 36 s each on one shared H100.", "search for a cluster's structures on the learned potential PET-MAD-S v1.6.0 (53 atoms): 172 s on 8 vCPUs (Intel Xeon).", "search for a cluster's structures on the learned potential PET-OMat-S v1.0.0 (53 atoms): 183 s on 8 vCPUs (Intel Xeon).", "r²SCAN+rVV10 points of a first look at a cluster, in the DFT code, 13 runs (53 atoms): 78 to 344 s each on 8 vCPUs (AMD EPYC, AMD EPYC 9755, Intel Xeon).", "r²SCAN+rVV10 points of a first look at a cluster (first steps chosen on PET-OMat-S v1.0.0, corrected to them), in the DFT code, 6 runs (53 atoms): 134 to 740 s each on 8 vCPUs (AMD EPYC, AMD EPYC 9755, Intel Xeon).", "r²SCAN+rVV10 points of a first look at a cluster (first steps chosen on PET-MAD-S v1.6.0, corrected to them), in the DFT code, 4 runs (53 atoms): 115 to 316 s each on 8 vCPUs (AMD EPYC, Intel Xeon).", "r²SCAN+rVV10 points that relax a cluster, in the DFT code, 7 runs (53 atoms): 196 to 1,992 s each on 8 vCPUs (AMD EPYC, AMD EPYC 9755, Intel Xeon).", "r²SCAN+rVV10 points that relax a cluster (first steps chosen on PET-OMat-S v1.0.0, corrected to them), in the DFT code, 2 runs (53 atoms): 121 to 229 s each on 8 vCPUs (Intel Xeon).", "r²SCAN+rVV10 points that relax a cluster, with the search for lower states (first steps chosen on PET-OMat-S v1.0.0, corrected to them), in the DFT code, 2 runs (53 atoms): 512 to 515 s each on 16 vCPUs (Intel Xeon).", "r²SCAN+rVV10 points that relax a cluster, with the search for lower states, in the DFT code (53 atoms): 829 s on 16 vCPUs (AMD EPYC 9755).", "PBEsol points that relax a cluster, with the search for lower states (first steps chosen on PET-OMat-S v1.0.0, corrected to them), in the DFT code, 2 runs (53 atoms): 110 to 205 s each on 16 vCPUs (AMD EPYC, Intel Xeon).", "rev-vdW-DF2 points that relax a cluster, with the search for lower states (first steps chosen on PET-OMat-S v1.0.0, corrected to them), in the DFT code, 2 runs (53 atoms): 169 to 291 s each on 16 vCPUs (AMD EPYC, AMD EPYC 9755).", "r²SCAN+rVV10 single points of a cluster lifted off its slab, with the search for lower states, in the DFT code, 2 runs (5 atoms): 136 to 147 s each on 8 vCPUs (AMD EPYC 9755)."]}